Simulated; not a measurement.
{"formula": "ZrNi6Si4", "space_group": "P-6m2", "property": "plasma frequency and Fermi velocity", "method": {"name": "r²SCAN", "program": "The DFT code and BoltzTraP2 26.3.1", "known_error": "In our tests on 28 metals, its plasma frequencies missed the measured ones by 13% in the median and were mostly too high, most of all in the magnets Fe and FeSn, at 1.7 and 2.6 times the measured."}, "notes": ["BoltzTraP2 interpolated the bands from 140 irreducible k-points. The sums over the Fermi surface are at 300 K, without spin–orbit coupling. The plasma frequency is Drude's, unscreened. All electrons are taken to have one mean free path λ, which isn't calculated. Correlations that make electrons heavier are left out."], "structure": {"cell": {"a": 6.522, "c": 3.592}, "sites": [["Zr", "1a", 0, 0, 0], ["Ni", "3j", 0.5347, 0.4653, 0], ["Ni", "3k", 0.2022, 0.7978, 0.5], ["Si", "1c", "1/3", "2/3", 0], ["Si", "3k", 0.8066, 0.1934, 0.5]], "relaxed_in": "r²SCAN", "starting_structure": "a guess, made by putting other elements into another crystal's structure, and relaxing or resizing it with learned potentials"}, "values": {"plasma_frequency_eV": 3.04, "rms_fermi_velocity_1e5_m_per_s": 2.29, "resistivity_times_mean_free_path_1e-16_ohm_m2": 15.2, "lowest_plasma_frequency_eV": 2.72, "highest_plasma_frequency_eV": 3.6, "resistivity_times_mean_free_path_along_best_axis_1e-16_ohm_m2": 10.6, "resistivity_times_mean_free_path_along_worst_axis_1e-16_ohm_m2": 19.4}, "ground_state": {"method": "r²SCAN", "program": "dft", "energy_above_hull_meV_per_atom": 1, "magnetic_order": "none"}, "notes_on_the_results": {"notes": ["The plasma frequency is 2.72 eV in the ab plane and 3.60 along c, with a root mean square of 3.04. On their own k-mesh, these sums have 0.81 states per eV and atom at the Fermi level.", "The resistivity times λ is 19.4 × 10⁻¹⁶ Ω m² in the ab plane and 10.6 along c, with a harmonic mean of 15.2."]}, "run_times": {"this_property": ["r²SCAN single point with band energies (11 atoms, 396 k-points, bands at 56 k-points): 18 s on 4 vCPUs (AMD EPYC).", "r²SCAN single point with band energies, 2 runs (11 atoms, 396 k-points): 10 s (bands at 140 k-points) and 19 s (bands at 320 k-points) on 16 vCPUs (AMD EPYC).", "BoltzTraP2, band interpolation and Boltzmann transport, 2 runs (11 atoms, 6 bands): 3 s (56 irreducible k-points) and 3 s (140 irreducible k-points) on 4 vCPUs (AMD EPYC).", "Together these used 9.3 vCPU-minutes."]}}